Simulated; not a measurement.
{"series": "Te at the grain boundaries of Ag (fcc)", "what_changes": "the boundary", "about": "These values are gathered from the members' own records, and the series may have further members that aren't given here. A pair of members is compared in the methods that have both. The methods disagree on it if two put it in opposite orders, each by more than any stated margin, and it's otherwise too close to tell if one is within that margin. Signs are counted likewise. A percentage is null where the mean size is within the margin. Agreement between methods doesn't show that they're right.", "quantities": [{"quantity": "segregation energy, in eV: the guest's lowest form at the boundary less its lowest in the bulk, so negative where it's bound", "methods_and_checks": ["r²SCAN relaxations, from a learned potential's search, with the other methods as single points on those structures, scaled to their own lattices. They're at 0 K, with one guest in a small periodic cell. In our tests on 14 cases in metals, twice the area moved the lowest segregation energy by 0.04 eV on average (6% of the mean size, and at most 0.20 eV), and the change in the work of separation by 0.05 eV on average (5% of the mean size, and at most 0.39 eV). Harder searches on other potentials found a form over 0.05 eV lower, in the bulk or at the boundary, in none of 40 random cases, and on the faces in 1 of 40. This sort missed its lab check, of segregation energies in metals. Differences between guests' enthalpies in one metal were off by 0.43 eV, or 139% of their measured size. The median of three of our higher-energy boundaries stood for a polycrystal. Ours is the lowest site's energy at 0 K, while a measurement is made hot, and averages over many sites."], "members": [{"member": "Σ9 (221)[1-10] symmetric tilt boundary", "r²SCAN": -0.34, "PBEsol": -0.34, "RPBE": -0.27}, {"member": "Σ5 (310)[001] symmetric tilt boundary", "r²SCAN": -0.65, "PBEsol": -0.69, "RPBE": -0.47}, {"member": "Σ5 (210)[001] symmetric tilt boundary", "note": "A form that counts at the boundary moves three or more of the host's atoms by over 0.6 Å in this narrow cell, so its energy may depend on the coverage. ", "r²SCAN": -0.62, "PBEsol": -0.65, "RPBE": -0.47}], "agreement": {"margin": 0.05, "all methods": {"on_each_member's_sign": {"agree": 3, "disagree": 0}, "on_each_pair's_order": {"agree": 2, "disagree": 0, "too_close_to_tell": 1}}, "PBEsol against r²SCAN": {"on_each_member's_sign": {"agree": 3, "disagree": 0}, "on_each_pair's_order": {"agree": 2, "disagree": 0, "too_close_to_tell": 1}, "mean_difference": -0.0233, "mean_absolute_difference_as_percent_of_the_mean_size": 4.3, "mean_absolute_difference_in_changes_between_members_as_percent_of_their_mean_size": 12.9}, "RPBE against r²SCAN": {"on_each_member's_sign": {"agree": 3, "disagree": 0}, "on_each_pair's_order": {"agree": 2, "disagree": 0, "too_close_to_tell": 1}, "mean_difference": 0.133, "mean_absolute_difference_as_percent_of_the_mean_size": 24.8, "mean_absolute_difference_in_changes_between_members_as_percent_of_their_mean_size": 35.5}}}, {"quantity": "change in the ideal work of separation, in eV for each guest, when the boundary is parted into two free faces, with the guest in its lowest form on or just under either face", "methods_and_checks": ["r²SCAN relaxations, from a learned potential's search, with the other methods as single points on those structures, scaled to their own lattices. They're at 0 K, with one guest in a small periodic cell. In our tests on 14 cases in metals, twice the area moved the lowest segregation energy by 0.04 eV on average (6% of the mean size, and at most 0.20 eV), and the change in the work of separation by 0.05 eV on average (5% of the mean size, and at most 0.39 eV). Harder searches on other potentials found a form over 0.05 eV lower, in the bulk or at the boundary, in none of 40 random cases, and on the faces in 1 of 40. This sort passed its lab check, of the sign of a guest's effect on cohesion in metals. Most of those measurements are loose, and the size of the change is unchecked."], "members": [{"member": "Σ9 (221)[1-10] symmetric tilt boundary", "r²SCAN": -1.36, "PBEsol": -1.25, "RPBE": -0.99}, {"member": "Σ5 (310)[001] symmetric tilt boundary", "r²SCAN": -1.19, "PBEsol": -1.05, "RPBE": -0.88}, {"member": "Σ5 (210)[001] symmetric tilt boundary", "note": "A form that counts at the boundary moves three or more of the host's atoms by over 0.6 Å in this narrow cell, so its energy may depend on the coverage. ", "r²SCAN": -1.25, "PBEsol": -1.14, "RPBE": -0.91}], "agreement": {"margin": 0.05, "all methods": {"on_each_member's_sign": {"agree": 3, "disagree": 0}, "on_each_pair's_order": {"agree": 2, "disagree": 0, "too_close_to_tell": 1}}, "PBEsol against r²SCAN": {"on_each_member's_sign": {"agree": 3, "disagree": 0}, "on_each_pair's_order": {"agree": 3, "disagree": 0}, "mean_difference": 0.12, "mean_absolute_difference_as_percent_of_the_mean_size": 9.5, "mean_absolute_difference_in_changes_between_members_as_percent_of_their_mean_size": 17.6}, "RPBE against r²SCAN": {"on_each_member's_sign": {"agree": 3, "disagree": 0}, "on_each_pair's_order": {"agree": 2, "disagree": 0, "too_close_to_tell": 1}, "mean_difference": 0.34, "mean_absolute_difference_as_percent_of_the_mean_size": 26.8, "mean_absolute_difference_in_changes_between_members_as_percent_of_their_mean_size": 35.3}}}]}